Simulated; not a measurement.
{"formula": "YIr2In5", "space_group": "Immm", "property": "Bader charges", "method": {"name": "r²SCAN, with Bader's analysis of the density", "program": "our DFT code", "known_error": "In our tests on over 100 crystals, our DFT code's and VASP's mean charges of an element differed by 0.01 e in the median, and by about 0.3 e at most, in perchlorates, where our DFT code's match a calculation with all the electrons."}, "notes": ["A Bader charge is not an oxidation state: in a salt it's usually smaller, and in an alloy it also counts how the atoms share the space.", "Our own script averages the atoms' charges, and gives any maximum of the density on a bond between two like atoms of a non-metal or metalloid to those atoms.", "Electrons between the atoms, as in an electride, count as an atom's unless the density has a maximum there.", "The values leave out spin–orbit coupling."], "values": {"mean_charges_e": {"Y": 1.81, "Ir": -1.59, "In": 0.27}, "mean_basin_volumes_Å3": {"Y": 17.5, "Ir": 26.3, "In": 20.7}}, "structure": {"cell": {"a": 3.963, "b": 8.584, "c": 10.213}, "sites": [["Y", "2a", 0, 0, 0], ["Ir", "4j", 0.5, 0, 0.2352], ["In", "2d", 0.5, 0, 0.5], ["In", "8l", 0, 0.1967, 0.3467]], "relaxed_in": "r²SCAN", "starting_structure": "a guess, made by putting other elements into a known structure and scaling its cell"}, "ground_state": {"method": "r²SCAN", "program": "our DFT code", "energy_above_hull_meV_per_atom": 97, "magnetic_order": "none"}, "run_times": {"this_property": ["Our DFT code, r²SCAN single point with Bader charges (8 atoms, 640 k-points): 32 s on 4 vCPUs (AMD EPYC)."]}}